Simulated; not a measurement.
{"property": "segregation of a dopant, solute or vacancy to a planar fault", "host": "Cu", "host_structure": "fcc", "fault": "coherent twin boundary on (1 1 1)", "guest": "interstitial O", "series": ["Interstitials at the coherent twin boundary on (1 1 1) in fcc Cu"], "definition": "A segregation energy is that of the cell with the guest at a site, less that with it at the reference, 7.2 Å from the fault's middle. A negative one means that the fault binds the guest.", "method": "r²SCAN, with plane waves and PAW, in a fixed periodic cell of 192 sites, in which the faults lie 17 Å apart and the guest 8.8 Å from its images. The learned potential PET-MAD, which knows no charge, relaxed 12 starts, in the empty spheres near the fault and far from it. r²SCAN relaxed every atom from 6 starts, among them the potential's lowest forms, keeping each start's symmetry. The plane waves faded out smoothly about a cutoff of 540 eV, with Gaussian smearing of 0.2 eV, and energies are taken to zero width. It was relaxed on 4×4×1 k-points, and its energy is on 7×7×2. The DFT code's search for lower electronic states ran on each final structure, on the coarser mesh, and included magnetic ones. PBEsol and RPBE repeated the main sites as single points on r²SCAN's structures, at 510 and 510 eV. The structures were scaled by 0.997 for PBEsol and 1.027 for RPBE, which brings the pure host to that functional's own volume. There is no spin–orbit coupling, and no vibration or temperature. Neighbours are listed out to 3.08 Å, or to 1.22 times the nearest one's distance if that is more.", "known_errors": "These segregation energies haven't been checked against measurements. Wider or longer cells, or denser k-meshes, moved the energies of ten substitutional solutes in nonmagnetic elemental metals by 0.005 eV (5%) on average, and at most by 0.02. Larger cells weren't tried in compounds. A search with three times the starts and no symmetry changed one of 13 cases drawn at random, none of them an interstitial, by over 0.01 eV. That was Ni in TiN, by 0.06, which can leave its site in several directions. A metal's expansion is an estimate, corrected by the finer mesh's stress and a guessed stiffness, and can differ by 0.05 Å from its relaxed structure's.", "segregation_energy_on_the_lowest_site_found_in_the_fault's_own_layers_eV": {"r2SCAN": -0.148, "PBEsol": -0.142, "RPBE": -0.121}, "agreement": "The methods agree on the sign. They span 0.027, or 20% of their mean size.", "sites": [{"height_ang": 0.0, "segregation_energy_eV": {"r2SCAN": 0.427}, "r2SCAN": {"neighbours_ang": "3 Cu at 1.846, 2 Cu at 2.082, 3 Cu at 2.901", "bader_charge_e": -1.11, "segregation_on_the_coarser_mesh_eV": 0.437}}, {"height_ang": -0.98, "segregation_energy_eV": {"r2SCAN": -0.148, "PBEsol": -0.142, "RPBE": -0.121}, "r2SCAN": {"neighbours_ang": "3 Cu at 1.954, 3 Cu at 1.980", "bader_charge_e": -1.16, "segregation_on_the_coarser_mesh_eV": -0.146}}, {"height_ang": -1.48, "segregation_energy_eV": {"r2SCAN": 0.402}, "r2SCAN": {"neighbours_ang": "1 Cu at 1.844, 3 Cu at 1.853, 6 Cu at 2.973, 3 Cu at 2.978", "bader_charge_e": -1.09, "segregation_on_the_coarser_mesh_eV": 0.396}}, {"height_ang": -3.1, "segregation_energy_eV": {"r2SCAN": -0.017}, "r2SCAN": {"neighbours_ang": "6 Cu at 1.964", "bader_charge_e": -1.17, "segregation_on_the_coarser_mesh_eV": -0.009}}, {"height_ang": -7.23, "role": "the reference", "stands_at_eV": 0.0, "r2SCAN": {"neighbours_ang": "6 Cu at 1.964", "bader_charge_e": -1.17}}, {"height_ang": -7.69, "segregation_energy_eV": {"r2SCAN": 0.456}, "r2SCAN": {"neighbours_ang": "1 Cu at 1.844, 3 Cu at 1.852, 6 Cu at 2.974, 3 Cu at 2.981", "bader_charge_e": -1.09, "segregation_on_the_coarser_mesh_eV": 0.455}}], "relaxation_volume_at_the_reference_from_the_cell's_pressure_r2SCAN_ang3": 11.6, "clean_fault_r2SCAN": {"energy_mJ_per_m2": 24.3, "expansion_along_the_normal_ang": 0.01, "volume_for_each_site_ang3": 11.43}, "perfect_crystal_r2SCAN": {"space_group": "Fm-3m (225)", "unstrained_cell_to_which_the_indices_refer": {"a_ang": 3.576, "b_ang": 3.576, "c_ang": 3.576, "alpha": 90.0, "beta": 90.0, "gamma": 90.0}, "bulk_modulus_at_fixed_shape_and_sites_GPa": 162}, "structures_r2SCAN": {"about": "The atoms are those nearest the guest, in Å from it, with z along the fault's normal.", "cell_ang": [[7.585, -4.379, 0.0], [0.0, 8.759, 0.0], [0.0, 0.0, 33.043]], "at_a_height_of_-0.98_ang": ["O 0.000 0.000 0.000", "Cu 1.393 0.804 1.109", "Cu 0.000 -1.608 1.109", "Cu -1.393 0.804 1.109", "Cu -1.361 -0.786 -1.205", "Cu 0.000 1.572 -1.205", "Cu 1.361 -0.786 -1.205", "Cu -2.541 -1.467 0.990", "Cu 2.541 -1.467 0.990", "Cu 0.000 2.935 0.990", "Cu 2.548 1.471 -1.110", "Cu 0.000 -2.942 -1.110", "Cu -2.548 1.471 -1.110", "Cu 0.000 0.000 -3.218", "Cu -1.269 -0.733 3.107", "Cu 0.000 1.465 3.107", "Cu 1.269 -0.733 3.107", "Cu 1.272 -3.676 0.984", "Cu -2.548 2.940 0.984", "Cu -1.275 3.659 -1.106", "Cu 2.532 -2.933 -1.106", "Cu 1.279 2.196 -3.202", "Cu 2.541 0.010 -3.202", "Cu -1.262 -2.206 -3.202", "Cu 1.262 -2.206 -3.202", "Cu -2.541 0.010 -3.202", "Cu -1.279 2.196 -3.202", "Cu 2.557 1.476 3.101", "Cu 0.000 -2.953 3.101", "Cu -2.557 1.476 3.101"], "at_the_reference": ["O 0.000 0.000 0.000", "Cu 1.378 0.795 1.151", "Cu 0.000 -1.591 1.151", "Cu -1.378 0.795 1.151", "Cu -1.377 -0.795 -1.154", "Cu 0.000 1.590 -1.154", "Cu 1.377 -0.795 -1.154", "Cu -2.547 -1.471 1.049", "Cu 2.547 -1.471 1.049", "Cu 0.000 2.941 1.049", "Cu 2.547 1.471 -1.052", "Cu 0.000 -2.941 -1.052", "Cu -2.547 1.471 -1.052", "Cu 0.000 0.000 3.161", "Cu 0.000 0.000 -3.164", "Cu 1.275 -3.666 1.043", "Cu -2.537 2.937 1.043", "Cu -1.275 3.666 -1.046", "Cu 2.537 -2.937 -1.046", "Cu 1.262 2.208 3.145", "Cu 2.544 -0.011 3.145", "Cu -1.281 -2.197 3.145", "Cu 1.281 -2.197 3.145", "Cu -2.544 -0.011 3.145", "Cu -1.262 2.208 3.145", "Cu 1.281 2.197 -3.148", "Cu 2.544 0.011 -3.148", "Cu -1.262 -2.208 -3.148", "Cu 1.262 -2.208 -3.148", "Cu -2.544 0.011 -3.148"]}, "run_times": ["r²SCAN relaxation of the perfect crystal, in the DFT code (1 atoms): 12 s on 8 vCPUs (AMD EPYC).", "r²SCAN relaxation of a fault, with single points of it and of the perfect crystal, in the DFT code, in which at least one calculation stopped for want of memory (16 atoms): 551 s on 16 vCPUs (AMD EPYC).", "a search of a guest's sites and forms on the learned potential PET-MAD (192 atoms): 100 s on 16 vCPUs (AMD EPYC).", "r²SCAN runs of the wide cell without a guest, in the DFT code, 2 runs (192 atoms): 52 to 359 s each on 16 vCPUs (AMD EPYC).", "r²SCAN relaxation and single point of a guest at one site, in the DFT code, 6 runs (193 atoms): 966 to 1,660 s each on 32 vCPUs (AMD EPYC, Intel Xeon).", "PBEsol search for the perfect crystal's volume, in the DFT code (1 atoms): 4 s on 8 vCPUs (AMD EPYC).", "PBEsol single points on r²SCAN's structures, in the DFT code, 2 runs (193 atoms): 810 to 887 s each on 16 vCPUs (AMD EPYC).", "RPBE search for the perfect crystal's volume, in the DFT code (1 atoms): 6 s on 8 vCPUs (AMD EPYC).", "RPBE single points on r²SCAN's structures, in the DFT code, 2 runs (193 atoms): 1,224 to 1,334 s each on 16 vCPUs (AMD EPYC)."]}